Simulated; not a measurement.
{"material": "Fm-3m Au(111) on P6₃mc MgTe(10-10)", "family": "metals on semiconductors and insulators", "design": {"substrate": "MgTe", "film": "Au", "fit": 1}, "method": "One abrupt interface between two stoichiometric slabs in vacuum, at 0 K, with the film strained to the substrate. Indices are on the axes of each space group's standard setting. Each crystal was relaxed beforehand in r²SCAN+rVV10 in VASP. The learned potential PET-MAD ranked its faces and endings, and with D3 chose the arrangement, and but for magnetic metals and some other magnets set the film's thinning and inner displacements and each slab's far face, which DFT holds as they are. r²SCAN+rVV10 in our DFT code (PAW, 480 eV, dipole correction) relaxed up to 6 Å on each side of the interface, and the same atoms of each slab alone, for up to three pairs of endings. The values are those of the pair with the highest work of separation less the cost of its two cuts, which is the potential's less what the bare slabs gain in DFT. Band edges are those of the unstrained bulk crystals in HSE06, plus any spin–orbit shift from r²SCAN in VASP, lined up by the atoms' potentials in each slab's middle, and followed to the interface along any field there.", "check_against_measurements": {"summary": "The barriers were compared with published measurements on 249 pairs, whatever face was measured and with a pair's two barriers related by its measured gap, and were 0.45 eV off for electrons and 0.53 for holes (root mean square), with the largest misses on wide gaps. Their differences between two substrates under one metal beat predicting none, though for electrons only narrowly without the gaps of over 5 eV, but those between two metals on one substrate didn't: they were 0.44 eV off against 0.38, though 70% of those measured at 0.2 eV or more had the right sign. The works were compared with those of 62 pairs, mostly from liquid drops on ceramics or glass and then raised by 28% (the median by which the solid metals' calculated surface energies exceed their liquids' measured surface tensions), and were 0.76 J/m² too high on average, most of all on nitrides, SiC and diamond, and their differences were worse than predicting none (1.04 against 0.54 J/m²). The dipole is unchecked. Where two metals' barriers were calculated to differ by 0.65 eV or more, the measured difference was typically a third of that, so a ranking of metals is the calculation's, and may not hold in real contacts. The 25 electron barriers that were calculated at 0.6 eV or less, with 1.5 eV or more for holes, were 0.5 eV too low on average. About a fifth of the library was added after this comparison: most of its magnets, ordered alloys and semimetals, every crystal of over 24 atoms, and those with Pr, Nd or a noble gas. Eleven electron barriers with those metals, seven of them Cr's, were then 0.77 eV off, or 0.43 without Cr on BN, which was 2.2 eV too low. Three more were stopped unfinished.", "properties": {"electron barrier": {"bar": "missed, with an error in a change of substrate of 0.63 eV, against a bar of 0.40 and 1.31 for predicting no change", "least_change_taken_as_resolved": "0.65 eV"}, "hole barrier": {"bar": "missed, with an error in a change of substrate of 0.80 eV, against a bar of 0.40 and 1.71 for predicting no change", "least_change_taken_as_resolved": "0.8 eV"}}, "failed": {"a barrier's change between two metals on one substrate": "an error of 0.44 eV, against a bar of 0.40 and 0.38 for predicting no change", "work of separation": "an error in a change of 1.04 J/m², against a bar of 0.45 and 0.54 for predicting no change"}}, "warnings": ["Nothing tests how far the two crystals would react in time, or whether this interface could be grown. Other faces, endings or oxygen contents can give very different values."], "caution": "Some of these results are doubtful; see the notes after them.", "substrate": {"formula": "MgTe", "space_group": "P6_3mc", "lattice_lengths_A": [4.554, 4.554, 7.436], "face": "(10-10)", "cells_in_the_ending": 1, "outer_planes_before_relaxing": "MgTe, MgTe at 1.3 Å", "on_the_relaxed_bare_face": "each element's outermost atom lies at a depth of 0.0 Å for Te and 0.9 Å for Mg", "hse06_gap_eV": 3.11, "r2scan_rvv10_gap_without_spin_orbit_coupling_eV": 3.15, "spin_orbit_coupling_included": true, "bare_ionisation_energy_eV": 6.28, "bare_electron_affinity_eV": 3.16}, "film": {"formula": "Au", "space_group": "Fm-3m", "lattice_lengths_A": [4.112, 4.112, 4.112], "face": "(111)", "cells_in_the_ending": 1, "outer_planes_before_relaxing": "Au, Au at 2.4 Å", "note": "The lattice lengths are the unstrained crystal's, and the bare levels the strained film's.", "bare_work_function_eV": 5.2}, "fit": "9 cells of Au(111) on 2 of MgTe(10-10), with [1-10] along [1-21-3], in 67.7 Å² and 85 atoms; the film is strained by +4.4% and −1.6% in the plane and −1.9% along its normal", "values": {"electron_barrier_eV": 1.72, "hole_barrier_eV": 1.39, "work_of_separation_J_per_m2": 0.97, "shortest_distance_across_A": 2.66, "interface_dipole_eV": 0.32}, "standard_errors": {}, "definitions": {"electron_barrier_eV": "The substrate's conduction edge less the Fermi level.", "hole_barrier_eV": "The Fermi level less the substrate's valence edge.", "work_of_separation_J_per_m2": "The energy to part the interface into two relaxed slabs, with the film still strained.", "shortest_distance_across_A": "The shortest distance between an atom of the substrate and one of the film.", "interface_dipole_eV": "How far joining raises the film's levels against the substrate's, from where a common vacuum level puts them."}, "search": ["the learned potential PET-MAD, with D3's dispersion, relaxed 32 placings, and has a work of separation of 0.97 J/m² for this one", "MgTe ends, before relaxing and in one cell of its face, in MgTe, MgTe at 1.3 Å"], "other_endings": [], "bonding": "shortest distance across 2.66 Å (Au–Mg, the film's atom first); contacts within 1.17 times their covalent radii and 0.7 Å of both atoms' shortest: Au–Mg 5.9 per nm² at 2.66–2.79 Å, Au–Te 5.9 per nm² at 2.78–2.98 Å", "structure": {"cell_A": [[4.554, 7.436, 0.0], [-4.554, 7.436, 0.0], [0.0, 0.0, 43.2]], "symbols": "Mg Te Mg Te Mg Te Mg Te Mg Te Mg Te Mg Te Mg Te Mg Te Mg Te Mg Te Mg Te Mg Te Mg Te Mg Te Mg Te Mg Te Mg Te Mg Te Mg Te Au Au Au Au Au Au Au Au Au Au Au Au Au Au Au Au Au Au Au Au Au Au Au Au Au Au Au Au Au Au Au Au Au Au Au Au Au Au Au Au Au Au Au Au Au", "substrate_atoms": 40, "positions_from_the_learned_potential_A": [[0.0, 6.94, 7.93], [-0.0, 11.86, 7.07], [2.28, 3.75, 8.49], [-2.27, 8.32, 8.63], [-2.28, 7.42, 11.29], [2.28, 4.64, 11.2], [0.0, 3.74, 12.54], [0.0, 0.95, 12.54], [-0.0, 7.46, 15.17], [-0.0, 12.1, 15.17], [2.28, 3.74, 16.49], [-2.28, 8.38, 16.49], [-2.28, 7.46, 19.12], [2.28, 4.66, 19.12], [0.0, 3.71, 20.41], [0.0, 0.93, 20.45], [0.0, 7.48, 22.98], [0.02, 12.04, 23.09], [2.23, 3.86, 24.46], [-2.28, 8.43, 24.26], [0.0, 14.38, 7.93], [-0.0, 4.42, 7.07], [-2.28, 3.75, 8.49], [2.28, 8.32, 8.63], [2.28, 7.42, 11.29], [-2.28, 4.64, 11.2], [0.0, 11.17, 12.54], [0.0, 8.38, 12.54], [-0.0, 0.02, 15.17], [-0.0, 4.66, 15.17], [-2.28, 3.74, 16.49], [2.28, 8.38, 16.49], [2.28, 7.46, 19.12], [-2.28, 4.66, 19.12], [-0.0, 11.2, 20.44], [0.0, 8.41, 20.37], [0.01, 14.79, 23.06], [0.02, 4.71, 23.0], [-2.19, 3.85, 24.46], [2.29, 8.42, 24.25], [0.04, 13.05, 36.13], [-1.48, 12.24, 33.76], [0.04, 11.44, 31.44], [0.04, 13.13, 29.15], [-1.45, 12.37, 26.76], [-2.99, 8.09, 36.13], [0.04, 14.72, 33.76], [-2.99, 6.48, 31.44], [-2.98, 8.18, 29.12], [0.03, 14.82, 26.85], [-1.47, 10.57, 36.13], [-2.99, 9.76, 33.76], [-1.48, 8.96, 31.44], [-1.5, 10.66, 29.15], [-3.03, 9.92, 26.79], [1.56, 10.57, 36.13], [0.04, 9.76, 33.76], [1.56, 8.96, 31.44], [1.57, 10.67, 29.15], [0.04, 9.94, 26.81], [-1.47, 5.61, 36.13], [1.56, 12.24, 33.76], [-1.48, 4.0, 31.44], [-1.46, 5.72, 29.07], [1.52, 12.38, 26.76], [0.04, 8.09, 36.13], [-1.48, 7.28, 33.76], [0.04, 6.48, 31.44], [0.04, 8.17, 29.06], [-1.47, 7.37, 26.71], [3.08, 8.09, 36.13], [1.56, 7.28, 33.76], [3.08, 6.48, 31.44], [3.06, 8.19, 29.13], [1.54, 7.36, 26.71], [0.04, 3.13, 36.13], [3.08, 9.76, 33.76], [0.04, 1.52, 31.44], [0.04, 3.23, 29.11], [-1.47, 2.49, 26.79], [1.56, 5.61, 36.13], [0.04, 4.8, 33.76], [1.56, 4.0, 31.44], [1.54, 5.73, 29.07], [0.03, 4.9, 26.63]], "relaxed_positions_A": [[0.0, 6.94, 7.93], [-0.0, 11.86, 7.07], [2.28, 3.75, 8.49], [-2.27, 8.32, 8.63], [-2.28, 7.42, 11.29], [2.28, 4.64, 11.2], [0.0, 3.74, 12.54], [0.0, 0.95, 12.54], [0.0, 7.46, 15.17], [0.0, 12.1, 15.17], [2.28, 3.74, 16.49], [-2.28, 8.38, 16.49], [-2.28, 7.46, 19.12], [2.28, 4.66, 19.12], [0.0, 3.72, 20.41], [0.0, 0.92, 20.46], [0.0, 7.5, 23.06], [0.01, 12.02, 23.08], [2.22, 3.92, 24.49], [-2.31, 8.47, 24.29], [0.0, 14.38, 7.93], [-0.0, 4.42, 7.07], [-2.28, 3.75, 8.49], [2.28, 8.32, 8.63], [2.28, 7.42, 11.29], [-2.28, 4.64, 11.2], [0.0, 11.17, 12.54], [0.0, 8.38, 12.54], [0.0, 0.02, 15.17], [0.0, 4.66, 15.17], [-2.28, 3.74, 16.49], [2.28, 8.38, 16.49], [2.28, 7.46, 19.12], [-2.28, 4.66, 19.12], [-0.0, 11.18, 20.43], [-0.0, 8.39, 20.42], [0.01, 14.77, 23.08], [0.01, 4.74, 23.0], [-2.2, 3.9, 24.48], [2.32, 8.47, 24.28], [0.04, 13.08, 36.08], [-1.48, 12.26, 33.71], [0.03, 11.46, 31.39], [0.03, 13.16, 29.13], [-1.44, 12.38, 26.78], [-3.0, 8.12, 36.08], [0.04, 14.74, 33.71], [-3.0, 6.5, 31.39], [-2.98, 8.2, 29.09], [0.03, 14.83, 26.83], [-1.48, 10.6, 36.08], [-3.0, 9.79, 33.71], [-1.48, 8.98, 31.39], [-1.5, 10.68, 29.13], [-3.03, 9.91, 26.77], [1.56, 10.6, 36.08], [0.04, 9.79, 33.71], [1.55, 8.98, 31.39], [1.57, 10.68, 29.13], [0.04, 9.93, 26.85], [-1.48, 5.64, 36.08], [1.55, 12.26, 33.71], [-1.48, 4.03, 31.39], [-1.47, 5.73, 29.08], [1.51, 12.39, 26.78], [0.04, 8.12, 36.08], [-1.48, 7.31, 33.71], [0.03, 6.5, 31.39], [0.03, 8.17, 29.05], [-1.45, 7.34, 26.69], [3.07, 8.12, 36.08], [1.55, 7.31, 33.71], [3.07, 6.5, 31.39], [3.05, 8.2, 29.09], [1.52, 7.34, 26.69], [0.04, 3.16, 36.08], [3.07, 9.79, 33.71], [0.03, 1.55, 31.39], [0.03, 3.23, 29.08], [-1.47, 2.48, 26.77], [1.56, 5.64, 36.08], [0.04, 4.83, 33.71], [1.55, 4.03, 31.39], [1.54, 5.73, 29.08], [0.03, 4.9, 26.67]], "largest_force_eV_per_A": 0.017}, "notes_on_the_results": {"known_limit": "Against measurements of liquid metals on crystals with a gap, this method's works of separation did worse than predicting no change. They are those of ideal, clean faces, and can be many times the measured ones, above all on diamond, SiC and nitrides. "}, "run_times": ["structure search with the learned potential PET-MAD and D3 (85 atoms): 86 s on 16 vCPUs (AMD EPYC).", "r²SCAN+rVV10 potentials and edges of a bulk crystal in our DFT code (4 atoms): 13 s on 16 vCPUs (AMD EPYC).", "HSE06 band edges of a bulk crystal in our DFT code (4 atoms): 11 s on 16 vCPUs (AMD EPYC).", "r²SCAN+rVV10 relaxation of a slab in our DFT code, 3 runs (40 to 85 atoms): 23 to 105 s each on 16 vCPUs (AMD EPYC, Intel Xeon).", "r²SCAN+rVV10 single point of a slab in our DFT code, 3 runs (40 to 85 atoms): 25 to 132 s each on 16 vCPUs (AMD EPYC)."]}